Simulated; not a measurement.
{"formula": "Ir2O2F3", "space_group": "C2/c", "property": "plasma frequency and Fermi velocity", "method": {"name": "r²SCAN", "program": "The DFT code and BoltzTraP2 26.3.1", "known_error": "In our tests on 28 metals, its plasma frequencies missed the measured ones by 13% in the median and were mostly too high, most of all in the magnets Fe and FeSn, at 1.7 and 2.6 times the measured."}, "notes": ["BoltzTraP2 interpolated the bands from 1388 irreducible k-points. The sums over the Fermi surface are at 300 K, without spin–orbit coupling. The plasma frequency is Drude's, unscreened. All electrons are taken to have one mean free path λ, which isn't calculated. Correlations that make electrons heavier are left out.", "These are the figures of the magnetic order that is given, and can change much with that order.", "The remaining notes are on the crystal's structure and ground state.", "Without a U, r²SCAN can turn an insulating oxide or halide with moments into a metal.", "r²SCAN can give a metal moments that are too large, or that the real one lacks, and can choose the wrong order."], "caution": "Some of these results are doubtful; see the notes after them.", "structure": {"cell": {"a": 12.505, "b": 4.675, "c": 5.495, "beta": 99.14}, "sites": [["Ir", "8f", 0.1514, 0.2395, 0.2944], ["O", "8f", 0.2034, 0.089, 0.629], ["F", "4e", 0, 0.063, 0.25], ["F", "8f", 0.0964, 0.4161, 0.9585]], "relaxed_in": "r²SCAN", "starting_structure": "a guess, made by putting other elements into another crystal's structure, and relaxing or resizing it with learned potentials"}, "values": {"plasma_frequency_eV": 1.29, "rms_fermi_velocity_1e5_m_per_s": 1.46, "resistivity_times_mean_free_path_1e-16_ohm_m2": 47.6, "lowest_plasma_frequency_eV": 0.1, "highest_plasma_frequency_eV": 1.77, "resistivity_times_mean_free_path_along_best_axis_1e-16_ohm_m2": 26.4, "resistivity_times_mean_free_path_along_worst_axis_1e-16_ohm_m2": null}, "ground_state": {"method": "r²SCAN", "program": "dft", "energy_above_hull_meV_per_atom": 0, "magnetic_order": "antiferromagnetic", "kind_of_order_is_decided_in_this_method": false}, "notes_on_the_results": {"notes": ["The plasma frequency is 1.77 eV along b, 1.35 along c and 0.10 normal to the bc plane, with a root mean square of 1.29. On their own k-mesh, these sums have 0.34 states per eV and atom at the Fermi level.", "The resistivity times λ is 26.4 × 10⁻¹⁶ Ω m² along b, 40.0 along c and 4000 normal to the bc plane, with a harmonic mean of 47.6. A product of over 999 isn't given as a value, since it is only rough, and the k-mesh's noise can make it far too low.", "A plasma frequency under 0.2 eV may be mostly the k-mesh's noise.", "The remaining notes are on the crystal's structure and ground state.", "The magnetic order is undecided, since the lowest states are too close to rank with confidence.", "Spin–orbit coupling takes the ground state's density of states at the Fermi level from 0.34 to 0.48 per eV per atom.", "Spin–orbit coupling takes the ground state's largest spin moment from 0.16 to 0.07 μB."]}, "run_times": {"this_property": ["r²SCAN single point with band energies, 9 runs (28 atoms, 336 k-points, spin-polarised): from 49 s (bands at 66 k-points) to 1.8 min (bands at 320 k-points) on 16 vCPUs (AMD EPYC), summing to 13 min.", "BoltzTraP2, band interpolation and Boltzmann transport, 4 runs (28 atoms, 12 bands): from 3 s (66 irreducible k-points) to 14 s (1,388 irreducible k-points) on 4 vCPUs, summing to 24 s.", "Together these used 3.6 vCPU-hours."]}}